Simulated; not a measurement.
{"material": "Pa-3 MgSe₂(100) on P-3m1 SrMg₂Sb₂(10-11)", "family": "junctions of semiconductors and insulators", "design": {"substrate": "SrMg2Sb2", "film": "MgSe2", "fit": 1}, "method": "One abrupt interface between two stoichiometric slabs in vacuum, at 0 K, with the film strained to the substrate. Indices are on the axes of each space group's standard setting. Each crystal was relaxed beforehand in r²SCAN+rVV10 in VASP. The learned potential PET-MAD ranked its faces and endings, and with D3 chose the arrangement, and but for magnetic metals and some other magnets set the film's thinning and inner displacements and each slab's far face, which DFT holds as they are. r²SCAN+rVV10 in our DFT code (PAW, 480 eV, dipole correction) relaxed up to 6 Å on each side of the interface, and the same atoms of each slab alone, for up to three pairs of endings. The values are those of the pair with the highest work of separation less the cost of its two cuts, which is the potential's less what the bare slabs gain in DFT. Band edges are those of the unstrained bulk crystals in HSE06, plus any spin–orbit shift from r²SCAN in VASP, lined up by the atoms' potentials in each slab's middle, and followed to the interface along any field there.", "check_against_measurements": {"summary": "The valence offsets were compared with published measurements on 103 pairs, whatever face was measured, and the conduction offsets on 40, many of them derived from measured gaps. They were 0.91 and 0.93 eV off (root mean square). Half of the valence offsets were within 0.38 eV, but 19 missed by over 1 eV, and the worst by 3.9 eV. Sorted afterwards, those with a face that is said to be made neutral by a partly filled plane, or with a warning of a field, did no better than predicting no change, and those with a gap of over 6 eV were about 1.2 eV off. The work and the dipole are unchecked. About a fifth of the library was added after this comparison: most of its magnets, ordered alloys and semimetals, every crystal of over 24 atoms, and those with Pr, Nd or a noble gas.", "properties": {"valence offset": {"bar": "missed, with a mean error in a change of 0.92 eV, against a bar of 0.35 and 1.76 for predicting no change", "least_change_taken_as_resolved": "0.95 eV"}, "conduction offset": {"bar": "missed, with a mean error in a change of 0.70 eV, against a bar of 0.35 and 1.42 for predicting no change", "least_change_taken_as_resolved": "0.95 eV"}}}, "warnings": ["Nothing tests how far the two crystals would react in time, or whether this interface could be grown. Other faces, endings or oxygen contents can give very different values."], "caution": "Some of these results are doubtful; see the notes after them.", "substrate": {"formula": "SrMg2Sb2", "space_group": "P-3m1", "lattice_lengths_A": [4.714, 4.714, 7.824], "face": "(10-11)", "cells_in_the_ending": 1, "outer_planes_before_relaxing": "Mg, SrSb at 0.9 Å, Sb at 1.3 Å, Mg at 2.1 Å", "on_the_relaxed_bare_face": "each element's outermost atom lies at a depth of 0.0 Å for Mg, 0.3 Å for Sb and 0.7 Å for Sr", "hse06_gap_eV": 1.29, "r2scan_rvv10_gap_without_spin_orbit_coupling_eV": 1.3, "spin_orbit_coupling_included": true, "bare_ionisation_energy_eV": 3.9, "bare_electron_affinity_eV": 2.6}, "film": {"formula": "MgSe2", "space_group": "Pa-3", "lattice_lengths_A": [6.441, 6.441, 6.441], "face": "(100)", "cells_in_the_ending": 1, "outer_planes_before_relaxing": "Se₂, Mg₂ at 0.7 Å, Se₂ at 1.4 Å", "on_the_relaxed_bare_face": "each element's outermost atom lies at a depth of 0.0 Å for Se and 0.9 Å for Mg", "note": "The lattice lengths are the unstrained crystal's, and the bare levels the strained film's.", "hse06_gap_eV": 2.67, "r2scan_rvv10_gap_without_spin_orbit_coupling_eV": 2.09, "spin_orbit_coupling_included": true, "bare_ionisation_energy_eV": 5.96, "bare_electron_affinity_eV": 3.3}, "fit": "3 cells of MgSe₂(100) on 3 of SrMg₂Sb₂(10-11), with [011] along [2-1-1-3], in 124.8 Å² and 213 atoms; the film is strained by +3.5% and −3.2% in the plane and +0.1% along its normal", "values": {"valence_offset_eV": -0.95, "conduction_offset_eV": 0.42, "work_of_separation_J_per_m2": 0.66, "shortest_distance_across_A": 2.58, "interface_dipole_eV": 1.12, "alignment": "straddling (type I), with the lower conduction edge in SrMg₂Sb₂ and the higher valence edge in SrMg₂Sb₂"}, "standard_errors": {}, "definitions": {"valence_offset_eV": "The film's valence edge less the substrate's.", "conduction_offset_eV": "The film's conduction edge less the substrate's.", "work_of_separation_J_per_m2": "The energy to part the interface into two relaxed slabs, with the film still strained.", "shortest_distance_across_A": "The shortest distance between an atom of the substrate and one of the film.", "interface_dipole_eV": "How far joining raises the film's levels against the substrate's, from where a common vacuum level puts them."}, "search": ["the learned potential PET-MAD, with D3's dispersion, relaxed 32 placings, and has a work of separation of 0.69 J/m² for this one", "SrMg₂Sb₂ ends, before relaxing and in one cell of its face, in Mg, SrSb at 0.9 Å, Sb at 1.3 Å, Mg at 2.1 Å", "MgSe₂ ends, before relaxing and in one cell of its face, in Se₂, Mg₂ at 0.7 Å, Se₂ at 1.4 Å"], "other_endings": [], "bonding": "shortest distance across 2.58 Å (Se–Mg, the film's atom first); contacts within 1.17 times their covalent radii and 0.7 Å of both atoms' shortest: Se–Mg 3.2 per nm² at 2.58–2.76 Å, Se–Sb 1.6 per nm² at 2.65–2.66 Å, Se–Sr 2.4 per nm² at 3.07–3.20 Å", "structure": {"cell_A": [[2.357, 8.825, 0.0], [-14.141, 0.0, 0.0], [0.0, 0.0, 57.6]], "symbols": "Mg Sb Sr Sb Mg Mg Sb Sr Sb Mg Mg Sb Sr Sb Mg Mg Sb Sr Sb Mg Mg Sb Sr Sb Mg Mg Sb Sr Sb Mg Mg Sb Sr Sb Mg Mg Sb Sr Sb Mg Mg Sb Sr Sb Mg Mg Sb Sr Sb Mg Mg Sb Sr Sb Mg Mg Sb Sr Sb Mg Mg Sb Sr Sb Mg Mg Sb Sr Sb Mg Mg Sb Sr Sb Mg Mg Sb Sr Sb Mg Mg Sb Sr Sb Mg Mg Sb Sr Sb Mg Mg Sb Sr Sb Mg Mg Sb Sr Sb Mg Mg Sb Sr Sb Mg Se Se Mg Mg Se Se Se Se Mg Mg Se Se Se Se Mg Mg Se Se Se Se Mg Mg Se Se Se Se Mg Mg Se Se Se Se Mg Mg Se Se Se Se Mg Mg Se Se Se Se Mg Mg Se Se Se Se Mg Mg Se Se Se Se Mg Mg Se Se Se Se Mg Mg Se Se Se Se Mg Mg Se Se Se Se Mg Mg Se Se Se Se Mg Mg Se Se Se Se Mg Mg Se Se Se Se Mg Mg Se Se Se Se Mg Mg Se Se Se Se Mg Mg Se Se", "substrate_atoms": 105, "positions_from_the_learned_potential_A": [[-9.43, 2.51, 7.27], [-7.07, 3.94, 7.63], [-9.43, 6.35, 7.98], [-7.07, 8.71, 8.14], [-7.07, 1.26, 9.03], [-7.07, 4.35, 10.48], [-9.43, 5.8, 11.27], [-7.07, 8.23, 11.54], [-7.07, 1.8, 11.83], [-9.43, 3.22, 12.62], [-9.43, 6.26, 14.1], [-7.07, 7.68, 14.89], [-7.07, 1.27, 15.17], [-9.43, 3.69, 15.44], [-7.07, 5.11, 16.24], [-7.07, 8.15, 17.72], [-7.07, 0.75, 18.51], [-9.43, 3.16, 18.79], [-7.07, 5.58, 19.06], [-9.43, 7.0, 19.86], [-7.07, 1.21, 21.34], [-9.43, 2.63, 22.13], [-7.07, 5.05, 22.41], [-9.43, 7.46, 22.68], [-9.43, 0.06, 23.47], [-9.43, 3.1, 24.96], [-7.07, 4.52, 25.75], [-9.41, 6.94, 25.96], [-9.43, 0.52, 26.29], [-7.09, 1.97, 27.12], [-7.17, 4.99, 28.59], [-9.61, 6.47, 29.16], [-7.12, 8.78, 29.71], [-7.15, 2.43, 29.93], [-9.4, 3.61, 31.17], [-4.71, 2.51, 7.27], [-2.36, 3.94, 7.63], [-4.71, 6.35, 7.98], [-2.36, 8.71, 8.14], [-2.36, 1.26, 9.03], [-2.35, 4.35, 10.48], [-4.71, 5.8, 11.27], [-2.36, 8.23, 11.54], [-2.36, 1.8, 11.83], [-4.71, 3.22, 12.62], [-4.71, 6.26, 14.1], [-2.36, 7.68, 14.89], [-2.36, 1.27, 15.17], [-4.71, 3.69, 15.44], [-2.36, 5.11, 16.24], [-2.36, 8.15, 17.72], [-2.36, 0.75, 18.51], [-4.71, 3.16, 18.79], [-2.36, 5.58, 19.06], [-4.71, 7.0, 19.86], [-2.36, 1.21, 21.34], [-4.71, 2.63, 22.13], [-2.36, 5.05, 22.41], [-4.71, 7.46, 22.68], [-4.71, 0.06, 23.47], [-4.71, 3.1, 24.96], [-2.36, 4.52, 25.75], [-4.74, 6.92, 26.08], [-4.74, 0.5, 26.29], [-2.37, 1.9, 27.04], [-2.6, 4.88, 28.59], [-4.82, 6.42, 29.44], [-2.46, 8.76, 29.77], [-2.47, 2.26, 29.8], [-4.77, 3.84, 30.53], [-0.0, 2.51, 7.27], [-11.78, 3.94, 7.63], [-0.0, 6.35, 7.98], [-11.78, 8.71, 8.14], [-11.78, 1.26, 9.03], [-11.78, 4.35, 10.48], [-0.0, 5.8, 11.27], [-11.78, 8.23, 11.54], [-11.78, 1.8, 11.83], [0.0, 3.22, 12.62], [-0.0, 6.26, 14.1], [-11.78, 7.68, 14.89], [-11.78, 1.27, 15.17], [-0.0, 3.69, 15.44], [-11.78, 5.11, 16.24], [-11.78, 8.15, 17.72], [-11.78, 0.75, 18.51], [-0.0, 3.16, 18.79], [-11.78, 5.58, 19.06], [0.0, 7.0, 19.86], [-11.78, 1.21, 21.34], [0.0, 2.63, 22.13], [-11.78, 5.05, 22.41], [-0.0, 7.46, 22.68], [0.0, 0.06, 23.47], [-0.0, 3.1, 24.96], [-11.78, 4.52, 25.75], [0.01, 6.97, 25.97], [0.02, 0.51, 26.29], [-11.76, 1.92, 27.14], [-11.78, 4.81, 28.56], [-0.1, 6.21, 29.22], [-0.06, 0.0, 29.69], [-11.75, 2.35, 29.98], [-0.09, 3.58, 30.38], [-2.27, 0.98, 50.33], [-12.79, 0.8, 50.33], [-3.6, 5.04, 49.39], [0.86, 3.32, 49.39], [-1.74, 2.9, 49.01], [-5.39, 3.11, 49.01], [-3.72, 0.19, 46.96], [-0.1, 0.03, 46.96], [-0.71, 6.38, 46.38], [-1.93, 2.03, 46.38], [-0.1, 3.78, 45.66], [-3.74, 3.99, 45.65], [-2.17, 1.05, 43.8], [-12.67, 0.84, 43.8], [-3.5, 4.93, 43.11], [0.82, 3.46, 43.11], [-1.68, 2.93, 42.43], [-5.33, 3.14, 42.43], [-3.76, 0.2, 40.57], [2.25, 8.81, 40.57], [-0.74, 6.41, 39.89], [-1.92, 1.99, 39.89], [-0.1, 3.78, 39.21], [-3.74, 3.99, 39.2], [-2.16, 1.01, 37.39], [-12.66, 0.93, 37.4], [-3.56, 4.95, 36.69], [0.83, 3.52, 36.68], [-1.69, 2.92, 36.07], [-5.31, 3.03, 36.12], [-3.88, 0.08, 34.18], [-11.76, 8.71, 33.96], [-0.88, 6.38, 33.6], [-1.88, 1.74, 33.76], [-0.42, 3.77, 32.93], [-3.8, 3.71, 32.96], [-5.42, 6.86, 50.33], [-1.79, 6.68, 50.33], [-9.1, 2.1, 49.39], [-4.64, 0.38, 49.39], [-4.88, 8.79, 49.01], [-10.89, 0.17, 49.01], [-6.87, 6.07, 46.96], [-3.25, 5.91, 46.96], [-6.21, 3.44, 46.38], [-5.07, 7.91, 46.38], [-5.6, 0.84, 45.66], [-9.24, 1.05, 45.65], [-5.31, 6.93, 43.8], [-1.67, 6.73, 43.8], [-9.0, 1.99, 43.11], [-4.68, 0.52, 43.11], [-4.83, 8.82, 42.43], [-10.83, 0.2, 42.43], [-6.9, 6.08, 40.57], [-3.25, 5.87, 40.57], [-6.24, 3.46, 39.89], [-5.07, 7.87, 39.89], [-5.6, 0.84, 39.21], [-9.24, 1.05, 39.2], [-5.35, 6.91, 37.4], [-1.68, 6.71, 37.36], [-9.03, 1.99, 36.68], [-4.69, 0.46, 36.74], [-4.85, 8.77, 36.01], [-10.85, 0.22, 36.04], [-7.09, 5.77, 34.05], [-3.34, 5.77, 34.09], [-6.31, 3.32, 33.74], [-5.27, 7.57, 33.71], [-5.69, 0.71, 32.7], [-9.48, 0.48, 32.84], [-10.91, 3.92, 50.33], [-7.29, 3.74, 50.33], [1.9, 7.98, 49.39], [-7.78, 6.26, 49.39], [-10.38, 5.84, 49.01], [0.11, 6.06, 49.01], [-12.37, 3.13, 46.96], [-8.75, 2.97, 46.96], [-11.71, 0.49, 46.38], [-10.57, 4.97, 46.38], [-8.74, 6.73, 45.66], [1.76, 6.93, 45.65], [-10.81, 3.99, 43.8], [-7.17, 3.78, 43.8], [2.0, 7.87, 43.11], [-7.82, 6.4, 43.11], [-10.33, 5.87, 42.43], [0.17, 6.08, 42.43], [-12.4, 3.14, 40.57], [-8.75, 2.93, 40.57], [-11.74, 0.52, 39.89], [-10.57, 4.93, 39.89], [-8.74, 6.73, 39.21], [1.76, 6.93, 39.2], [-10.81, 4.04, 37.25], [-7.2, 3.72, 37.39], [2.05, 7.96, 36.65], [-7.78, 6.27, 36.53], [-10.35, 5.98, 35.92], [0.19, 6.12, 36.0], [-12.4, 3.64, 33.93], [-8.92, 2.67, 33.69], [-11.85, 1.04, 33.8], [-11.27, 6.19, 33.27], [-9.11, 6.14, 31.74], [0.72, 7.05, 31.61]], "relaxed_positions_A": [[-9.43, 2.51, 7.27], [-7.07, 3.94, 7.63], [-9.43, 6.35, 7.98], [-7.07, 8.71, 8.14], [-7.07, 1.26, 9.03], [-7.07, 4.35, 10.48], [-9.43, 5.8, 11.27], [-7.07, 8.23, 11.54], [-7.07, 1.8, 11.83], [-9.43, 3.22, 12.62], [-9.43, 6.26, 14.1], [-7.07, 7.68, 14.89], [-7.07, 1.27, 15.17], [-9.43, 3.69, 15.44], [-7.07, 5.11, 16.24], [-7.07, 8.15, 17.72], [-7.07, 0.75, 18.51], [-9.43, 3.16, 18.79], [-7.07, 5.58, 19.06], [-9.43, 7.0, 19.86], [-7.07, 1.21, 21.34], [-9.43, 2.63, 22.13], [-7.07, 5.05, 22.41], [-9.43, 7.46, 22.68], [-9.43, 0.06, 23.47], [-9.43, 3.1, 24.96], [-7.07, 4.52, 25.75], [-9.41, 6.95, 25.94], [-9.42, 0.52, 26.31], [-7.08, 1.97, 27.12], [-7.14, 4.99, 28.57], [-9.58, 6.45, 29.19], [-7.12, 8.79, 29.7], [-7.13, 2.44, 29.96], [-9.4, 3.62, 31.18], [-4.71, 2.51, 7.27], [-2.36, 3.94, 7.63], [-4.71, 6.35, 7.98], [-2.36, 8.71, 8.14], [-2.36, 1.26, 9.03], [-2.35, 4.35, 10.48], [-4.71, 5.8, 11.27], [-2.36, 8.23, 11.54], [-2.36, 1.8, 11.83], [-4.71, 3.22, 12.62], [-4.71, 6.26, 14.1], [-2.36, 7.68, 14.89], [-2.36, 1.27, 15.17], [-4.71, 3.69, 15.44], [-2.36, 5.11, 16.24], [-2.36, 8.15, 17.72], [-2.36, 0.75, 18.51], [-4.71, 3.16, 18.79], [-2.36, 5.58, 19.06], [-4.71, 7.0, 19.86], [-2.36, 1.21, 21.34], [-4.71, 2.63, 22.13], [-2.36, 5.05, 22.41], [-4.71, 7.46, 22.68], [-4.71, 0.06, 23.47], [-4.71, 3.1, 24.96], [-2.36, 4.52, 25.75], [-4.74, 6.94, 26.07], [-4.74, 0.51, 26.31], [-2.37, 1.9, 27.04], [-2.6, 4.89, 28.58], [-4.81, 6.43, 29.47], [-2.46, 8.77, 29.74], [-2.46, 2.26, 29.84], [-4.76, 3.85, 30.53], [-0.0, 2.51, 7.27], [-11.78, 3.94, 7.63], [0.0, 6.35, 7.98], [-11.78, 8.71, 8.14], [-11.78, 1.26, 9.03], [-11.78, 4.35, 10.48], [-0.0, 5.8, 11.27], [-11.78, 8.23, 11.54], [-11.78, 1.8, 11.83], [0.0, 3.22, 12.62], [0.0, 6.26, 14.1], [-11.78, 7.68, 14.89], [-11.78, 1.27, 15.17], [0.0, 3.69, 15.44], [-11.78, 5.11, 16.24], [-11.78, 8.15, 17.72], [-11.78, 0.75, 18.51], [0.0, 3.16, 18.79], [-11.78, 5.58, 19.06], [0.0, 7.0, 19.86], [-11.78, 1.21, 21.34], [0.0, 2.63, 22.13], [-11.78, 5.05, 22.41], [0.0, 7.46, 22.68], [0.0, 0.06, 23.47], [0.0, 3.1, 24.96], [-11.78, 4.52, 25.75], [0.01, 6.97, 25.95], [0.02, 0.52, 26.3], [-11.76, 1.92, 27.13], [-11.77, 4.82, 28.56], [-0.08, 6.21, 29.25], [-0.04, -0.0, 29.64], [-11.75, 2.36, 30.01], [-0.07, 3.59, 30.39], [-2.28, 0.98, 50.35], [-12.79, 0.8, 50.34], [-3.6, 5.04, 49.41], [0.86, 3.31, 49.41], [-1.74, 2.9, 49.03], [-5.39, 3.11, 49.03], [-3.73, 0.18, 46.98], [-0.11, 0.02, 46.98], [-0.71, 6.37, 46.4], [-1.93, 2.02, 46.4], [-0.1, 3.78, 45.68], [-3.74, 3.99, 45.67], [-2.17, 1.04, 43.82], [-12.67, 0.84, 43.82], [-3.5, 4.93, 43.13], [0.82, 3.46, 43.13], [-1.69, 2.93, 42.45], [-5.33, 3.13, 42.45], [-3.76, 0.19, 40.59], [2.24, 8.81, 40.59], [-0.75, 6.4, 39.91], [-1.93, 1.98, 39.91], [-0.1, 3.78, 39.23], [-3.74, 3.99, 39.22], [-2.17, 1.02, 37.41], [-12.66, 0.92, 37.42], [-3.56, 4.94, 36.68], [0.83, 3.51, 36.67], [-1.69, 2.91, 36.05], [-5.33, 3.03, 36.1], [-3.88, 0.09, 34.19], [-11.78, 8.72, 33.98], [-0.88, 6.38, 33.59], [-1.9, 1.74, 33.69], [-0.4, 3.79, 32.94], [-3.81, 3.73, 32.96], [-5.42, 6.86, 50.35], [-1.79, 6.68, 50.34], [-9.1, 2.09, 49.41], [-4.64, 0.37, 49.41], [-4.89, 8.78, 49.03], [-10.89, 0.17, 49.03], [-6.87, 6.06, 46.98], [-3.25, 5.9, 46.98], [-6.21, 3.43, 46.4], [-5.07, 7.91, 46.4], [-5.6, 0.84, 45.68], [-9.24, 1.04, 45.67], [-5.31, 6.93, 43.82], [-1.67, 6.72, 43.82], [-9.0, 1.99, 43.13], [-4.68, 0.52, 43.13], [-4.83, 8.81, 42.45], [-10.83, 0.19, 42.45], [-6.9, 6.08, 40.59], [-3.26, 5.87, 40.59], [-6.25, 3.46, 39.91], [-5.07, 7.86, 39.91], [-5.6, 0.84, 39.23], [-9.24, 1.04, 39.22], [-5.35, 6.91, 37.42], [-1.68, 6.7, 37.37], [-9.03, 1.99, 36.65], [-4.7, 0.46, 36.72], [-4.86, 8.76, 36.01], [-10.87, 0.23, 36.02], [-7.06, 5.77, 34.08], [-3.34, 5.78, 34.09], [-6.33, 3.28, 33.69], [-5.26, 7.58, 33.67], [-5.69, 0.7, 32.7], [-9.48, 0.49, 32.85], [-10.92, 3.92, 50.35], [-7.29, 3.74, 50.34], [1.89, 7.98, 49.41], [-7.79, 6.26, 49.41], [-10.39, 5.84, 49.03], [0.11, 6.05, 49.03], [-12.37, 3.12, 46.98], [-8.75, 2.96, 46.98], [-11.71, 0.49, 46.4], [-10.57, 4.97, 46.4], [-8.75, 6.72, 45.68], [1.76, 6.93, 45.67], [-10.81, 3.99, 43.82], [-7.17, 3.78, 43.82], [2.0, 7.87, 43.13], [-7.82, 6.4, 43.13], [-10.33, 5.87, 42.45], [0.17, 6.08, 42.45], [-12.4, 3.13, 40.59], [-8.75, 2.93, 40.59], [-11.75, 0.52, 39.91], [-10.57, 4.92, 39.91], [-8.75, 6.72, 39.23], [1.76, 6.93, 39.22], [-10.81, 4.04, 37.28], [-7.19, 3.71, 37.4], [2.05, 7.96, 36.64], [-7.78, 6.27, 36.53], [-10.36, 5.97, 35.94], [0.18, 6.11, 36.02], [-12.38, 3.66, 33.95], [-8.93, 2.68, 33.72], [-11.86, 1.05, 33.75], [-11.29, 6.2, 33.24], [-9.1, 6.16, 31.79], [0.71, 7.11, 31.62]], "largest_force_eV_per_A": 0.052}, "notes_on_the_results": {"warnings": ["The joined cell has rearranged, moving an atom of Se in MgSe₂ by 1.6 Å, and another search could end elsewhere."]}, "run_times": ["structure search with the learned potential PET-MAD and D3 (213 atoms): 205 s on 16 vCPUs (Intel Xeon).", "r²SCAN+rVV10 potentials and edges of a bulk crystal in our DFT code, 2 runs (5 to 12 atoms): 6 to 12 s each on 16 vCPUs (AMD EPYC, Intel Xeon).", "HSE06 band edges of a bulk crystal in our DFT code, 2 runs (5 to 12 atoms): 12 to 14 s each on 16 vCPUs (AMD EPYC).", "r²SCAN+rVV10 relaxation of a slab in our DFT code, 3 runs (105 to 213 atoms): 108 to 590 s each on 16 vCPUs (AMD EPYC).", "r²SCAN+rVV10 single point of a slab in our DFT code, 3 runs (105 to 213 atoms): 120 to 675 s each on 16 vCPUs (AMD EPYC, Intel Xeon)."]}